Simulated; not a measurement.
{"reaction": "Ni(acac)2 + SiH2I2 → Ni(acac)I + SiH2IOC(CH3)(CHC(CH3)(O))", "what": "Exchange of ligands in the gas: acac on Ni changes places with I on the Si of SiH2I2.", "abbreviations": {"acac": "acetylacetonate, C5H7O2"}, "about": "One reaction of two uncharged molecules in the gas. The first is a precursor for atomic layer or chemical vapour deposition, a fragment of one or the product of its earlier exchanges, and the other a co-reactant, etchant, by-product or radical that it may meet. Such reactions run where doses overlap, and are only analogues of those on a surface. The reaction was listed by rule, so the same pair may react faster in another way, and its molecules may never have been made. Each is taken as a monomer, though some, such as BH3 and many of Al's, dimerise. Formulas show which atoms are joined, and no multiple bonds.", "method": {"program": "PySCF 2.15.1, in Gaussian basis sets with density fitting. Elements beyond Kr have scalar-relativistic core potentials, and lighter ones no relativity.", "search": "The learned potential OrbMol-v2 searched each molecule's shapes, conformers and spins. It sought the path from random guesses with the bonds half made, and by drawing the free molecules together, and followed each saddle down on both sides. Isomers of one complex are taken to interconvert freely.", "structures": "The lowest few forms of each molecule and the lowest path's saddles were relaxed in ωB97X-D3(BJ), in def2-TZVP with def2-SVP on C and H. So were that path's intermediates, and the reactants' complex and the deepest one where the potential binds them by over 34 kJ/mol, in one whole spin. That functional also gave the harmonic vibrations (by finite differences), the dipoles, the Mayer bond orders and the Hirshfeld charges, whose free atoms are spherical, spin-restricted Hartree–Fock ones. A structure that is marked as repeated is ωB97X-V's instead, as are its vibrations.", "energies": "Single points on those structures in def2-TZVPD, with no counterpoise correction. ωB97M-V is the main method, and each molecule has the spin that is lowest in it. Open shells are unrestricted, and so is a singlet saddle, pair's complex or molecule with a partly filled d shell, where ωB97X-D3(BJ) finds that lower. Those states were tested for stability only in that functional, from which the others start. The d⁰ molecules of Cr, Ru and Os were tested too, unless a doubt says otherwise, but are taken as open shells only where all four functionals prefer that by 8 kJ/mol or more, since exact exchange favours it. Other singlet molecules are restricted and untested. r²SCAN has no exact exchange, and usually puts barriers too low. Spin–orbit coupling is left out, but for the levels of free O, OH and halogen atoms, which are from separate first-order PBE0 runs in our DFT code.", "thermal_terms": "Ideal gases at 1 bar, of rigid rotors with unscaled harmonic vibrations, each in one conformer. The entropy of modes under about 100 cm⁻¹ is damped by Grimme's formula. All the methods share these terms.", "rates": "Transition-state theory from the free reactants over each saddle, with Eckart's tunnelling. That is in series with their meeting, as hard spheres 5 Å across, and with the products' parting, by detailed balance with such a meeting (or for a single product, with its falling apart at kT/h). They're forward rates, in the limit of high pressure, with any complex in a steady state. An error of 10 kJ/mol changes one eightfold at 300 °C. The shared entropies' error can be tenfold too, and isn't in the spread."}, "known_errors": ["Against measurements on small molecules, ωB97M-V missed three of our five marks. Its reaction enthalpies are off by 7 kJ/mol on average (8%) in 27 cases with no transition metal, which passed, and by 20 (24%) in 14 with one, which missed. Its 16 rates of abstraction are off threefold on average, which passed. Its 12 other rates are off twentyfold, and their changes between like cases by 106%, which missed. The worst are its only two of transition metals: Ti(NMe2)4 with NH3 is ten million times too slow, for no known reason, and Fe(CO)4 with H2, which changes spin, 20,000 times too fast. Its 20 activation energies are off by 7 kJ/mol (42%), which missed. In that order CCSD(T), which lacks that Ti case, is off by 6%, 16%, elevenfold, eightfold and 21%. Four more cases have no calculated rate. Nearly all the rates are of silanes and germanes, and none is of Mo, W, Ru, Rh or Ir, nor of an exchange between centres, a silylation, an addition to an oxo or a transfer of O.", "In 47 random cases with a rate, most of them small, a separate search from other random starts gave one over ten times higher in 1 (2%), by 300,000 times, and over ten times lower in 2.", "DFT refines only the potential's lowest saddle for a stage, unless that fails. "], "molecules": {"Ni(acac)2": {"spin": "triplet", "other_spins_over_it_kJ_mol": {"singlet": {"ωB97M-V": 2.5, "PW6B95-D3(BJ)": -3.7, "PBE0-D3(BJ)": 3.9, "r²SCAN-D4": -16.6}}, "reacting_bonds": ["Ni–O 1.93 Å, order 0.53; summed over that group's 2 donor atoms, 1.03"], "charges_e": ["Ni +0.42"], "dipole_D": 0.79, "symmetry_number": 2}, "SiH2I2": {"spin": "singlet", "reacting_bonds": ["Si–I 2.41 Å, order 1.18"], "charges_e": ["Si +0.24"], "dipole_D": 0.84, "symmetry_number": 2}, "Ni(acac)I": {"spin": "triplet", "other_spins_over_it_kJ_mol": {"singlet, as one determinant that mixes spins (⟨S²⟩ is 0.73 in ωB97M-V), so the pure spin's gap can be twice this": {"ωB97M-V": 40.9, "PW6B95-D3(BJ)": 33.3, "PBE0-D3(BJ)": 37.8, "r²SCAN-D4": 33.9}}, "reacting_bonds": ["Ni–I 2.43 Å, order 1.11"], "charges_e": ["Ni +0.36"], "dipole_D": 6.05, "symmetry_number": 1}, "SiH2IOC(CH3)(CHC(CH3)(O))": {"spin": "singlet", "reacting_bonds": ["Si–O 1.72 Å, order 0.88; summed over that group's 2 donor atoms, 1.44"], "charges_e": ["Si +0.33"], "dipole_D": 8.19, "symmetry_number": 1}}, "reaction_enthalpy_at_298_K_kJ_mol": {"ωB97M-V": 7.4, "PW6B95-D3(BJ)": 7.1, "PBE0-D3(BJ)": 11.5, "r²SCAN-D4": 8.8, "range": "4.4 kJ/mol, 51% of their mean size", "signs": "agree"}, "of_which_zero_point_kJ_mol": 3.7, "reaction_entropy_at_298_K_J_mol_K": 12.6, "ωB97M-V_reaction_free_energy_at_1_bar_kJ_mol": {"100 °C": 2.7, "200 °C": 1.4, "300 °C": 0.2, "400 °C": -1.1}, "paths": [{"whole_spin": "triplet", "tries": 240, "path": "The lowest found. A lower one may exist.", "stages": [{"saddle_between": "the reactants' complex and the products' complex, by descents on the potential, whose saddle is like this one", "imaginary_mode_cm-1": "84i", "enthalpy_over_the_free_reactants_at_298_K_kJ_mol": {"ωB97M-V": 3.1, "PW6B95-D3(BJ)": -1.9, "PBE0-D3(BJ)": 8.3, "r²SCAN-D4": 9.2, "range": "11.1 kJ/mol, of values near zero", "signs": "too near zero to tell"}, "of_which_zero_point_kJ_mol": 6.6, "entropy_at_298_K_J_mol_K": -211.0, "parting": ["Ni–O 1.98 Å, order 0.47; summed over that group's 2 donor atoms, 0.73", "Si–I 2.70 Å, order 0.73"], "forming": ["Ni–I 2.61 Å, order 0.60", "Si–O 1.91 Å, order 0.51"], "other_bonds_between_the_two": ["O–Si 2.35 Å, order 0.21"], "charge_on_the_first_reactants_atoms_e": 0.24, "spin_on_them": 1.89, "structure_Å": "Ni 0.00 0.00 0.00; C -2.87 2.95 1.17; H -3.63 3.46 0.56; H -2.31 3.70 1.75; H -3.34 2.28 1.90; C -1.90 2.18 0.32; O -1.28 1.20 0.88; C -1.73 2.53 -1.02; H -2.32 3.37 -1.39; C -0.89 1.88 -1.96; C -0.81 2.42 -3.37; H 0.22 2.76 -3.56; H -1.02 1.61 -4.08; H -1.50 3.26 -3.54; O -0.17 0.86 -1.73; C 1.70 -3.84 -0.86; H 1.24 -4.81 -0.66; H 2.75 -3.88 -0.52; H 1.69 -3.62 -1.94; C 1.00 -2.73 -0.11; O 0.82 -1.65 -0.72; C 0.62 -3.00 1.25; H 0.82 -4.01 1.61; C 0.05 -2.13 2.14; C -0.24 -2.56 3.55; H -1.21 -2.17 3.88; H -0.22 -3.65 3.64; H 0.52 -2.14 4.23; O -0.28 -0.89 1.81; I 1.83 1.21 1.40; Si -0.31 0.64 2.94; H 0.53 0.05 4.00; H -1.72 0.38 3.28; I -0.31 3.00 3.81"}], "lowest_complexes_found": [{"what": "the products' complex", "enthalpy_over_the_free_reactants_at_298_K_kJ_mol": {"ωB97M-V": -98.8, "PW6B95-D3(BJ)": -96.9, "PBE0-D3(BJ)": -92.9, "r²SCAN-D4": -90.8, "range": "8.0 kJ/mol, 8% of their mean size", "signs": "agree"}, "entropy_at_298_K_J_mol_K": -188.5, "parting": ["Ni–O 3.49 Å, order 0.00", "Si–I 3.86 Å, order 0.05"], "forming": ["Ni–I 2.52 Å, order 0.84", "Si–O 1.71 Å, order 0.89; summed over that group's 2 donor atoms, 1.61"], "other_bonds_between_the_two": ["Ni–I 2.62 Å, order 0.61"], "charge_on_the_first_reactants_atoms_e": 0.21, "spin_on_them": 1.84}]}], "rates": {"°C": [100, 200, 300, 400], "log10_rate_constant_cm3_per_molecule_and_s": {"ωB97M-V": [-18.0, -17.8, -17.6, -17.5], "PW6B95-D3(BJ)": [-17.3, -17.2, -17.2, -17.1], "PBE0-D3(BJ)": [-18.7, -18.3, -18.1, -17.9], "r²SCAN-D4": [-18.8, -18.4, -18.2, -18.0], "range": [1.5, 1.2, 1.0, 0.9]}, "ωB97M-V_log10_chance_per_collision": [-8.2, -8.1, -8.0, -7.9], "ωB97M-V_limited_at_300_°C_by": "a saddle", "ωB97M-V_tunnelling_factor_at_the_highest_saddle": [1.0, 1.0, 1.0, 1.0]}, "doubts": ["Some of these results are doubtful; see the notes after them."], "notes_on_the_results": {"doubts": ["Ni(acac)2 is lower as a singlet in PW6B95-D3(BJ) (4 kJ/mol) and r²SCAN-D4 (17 kJ/mol), but every method's values are for the triplet.", "Its highest saddle lies below the free reactants in electronic energy, where transition-state theory overstates the rate. No barrier was sought on the way into the complex before it."]}, "run_times": ["search over shapes, conformers and spins, with the learned potential OrbMol-v2 (29 atoms): 203 s on 16 vCPUs (AMD EPYC).", "ωB97X-D3(BJ) relaxations and vibrations, and single points in four functionals, in PySCF (29 atoms): 9,470 s on 16 vCPUs (AMD EPYC).", "search over shapes, conformers and spins, with the learned potential OrbMol-v2, 3 runs (5 to 18 atoms): 13 to 84 s each on 4 vCPUs (AMD EPYC, Intel Xeon).", "ωB97X-D3(BJ) relaxations and vibrations, and single points in four functionals, in PySCF (5 atoms): 118 s on 4 vCPUs (AMD EPYC).", "ωB97X-D3(BJ) relaxations and vibrations, and single points in four functionals, in PySCF, 2 runs (16 to 18 atoms): 1,119 to 6,734 s each on 8 vCPUs (AMD EPYC, Intel Xeon).", "search for a reaction's path, with the learned potential OrbMol-v2, 2 runs (34 atoms): 2,260 to 2,847 s each on 16 vCPUs (AMD EPYC).", "ωB97X-D3(BJ) saddle search and vibrations, and single points in four functionals, in PySCF (34 atoms): 21,884 s on 32 vCPUs (Intel Xeon).", "ωB97X-D3(BJ) relaxation of a complex, its vibrations, and single points in four functionals, in PySCF, 2 runs (34 atoms): 20,204 to 25,958 s each on 32 vCPUs (AMD EPYC).", "ωB97X-V relaxation of a complex, its vibrations, and single points in four functionals, in PySCF (34 atoms): 19,737 s on 32 vCPUs (AMD EPYC)."]}